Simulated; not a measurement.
{"formula": "Ac4SbBr5", "space_group": "C2/m", "property": "magnetic ground state among collinear orders", "method": {"name": "r²SCAN+rVV10", "program": "dft", "known_error": "On oxides and halides that come out as metals without a U in our tests, it told rightly whether a magnet has a net moment or is an antiferromagnet in 25 of 44, and gave moments to 32 of 38 that have no magnetic order."}, "notes": ["The moments are spins alone, and a site's is that within a sphere whose radius is about 0.4 of its atom's shortest bond.", "A label such as Ac1 counts that element's sites, in the structure's order.", "The values with spin–orbit coupling rest on a further run, with no atom moved and the spins started along c. All the others leave it out.", "Without a U, r²SCAN+rVV10 can turn an insulating oxide or halide with moments into a metal.", "r²SCAN+rVV10 can give a metal moments that are too large, or that the real one lacks, and can choose the wrong order."], "caution": "Some of these results are doubtful; see the notes after them.", "values": {"magnetic_order": "antiferromagnetic", "kind_of_order_is_decided_in_this_method": false, "net_moment_μB_per_formula_unit": 0.0, "site_moments_μB": {"Ac1": [0.15, -0.15], "Ac2": [0.04, -0.04]}, "with_spin_orbit": {"sizes_of_spin_moments_μB": {"Ac": {"from": 0.05, "to": 0.15}}}, "without_it_on_the_same_k_points": {"sizes_of_spin_moments_μB": {"Ac": {"from": 0.05, "to": 0.15}}}, "list_of_orders": [{"order": "the ground state's order (spins opposed in all of the Ac1–Ac1 pairs at 8.20 Å)", "energy_meV_per_magnetic_atom": -65}, {"order": "parallel spins", "energy_meV_per_magnetic_atom": -60}, {"order": "no moments", "energy_meV_per_magnetic_atom": 0}]}, "structure": {"cell": {"a": 19.135, "b": 4.315, "c": 9.415, "beta": 104.97}, "sites": [["Ac", "4i", 0.1767, 0, 0.0701], ["Ac", "4i", 0.4823, 0, 0.745], ["Sb", "2a", 0, 0, 0], ["Br", "2c", 0, 0, 0.5], ["Br", "4i", 0.3494, 0, 0.2074], ["Br", "4i", 0.3132, 0, 0.6705]], "relaxed_in": "r²SCAN+rVV10", "starting_structure": "a guess, made by putting other elements into a known structure and scaling its cell"}, "ground_state": {"method": "r²SCAN+rVV10", "program": "dft", "energy_above_hull_meV_per_atom": 127}, "notes_on_the_results": {"notes": ["By their coarse meshes of k-points, the list's energies can be several meV off.", "The magnetic order is undecided, since the lowest states are too close to rank with confidence. One of them has a net moment of 0.7 μB per formula unit, and the values are for another. Spins are parallel out to 7.84 Å, and opposed in all of the Ac1–Ac1 pairs at 8.14 Å and in none at 8.63 Å. The spins form (001) layers 1.3 to 7.8 Å apart, two up and two down.", "This is the lowest state found from eight collinear starts. The list's distances and energies, per magnetic atom, are from rougher runs with fewer k-points, on the structure relaxed from parallel spins. With the two compared states relaxed and with the full k-points, this state lies 0.3 meV per magnetic atom below parallel spins. The atoms that count as magnetic here are half of the Ac."]}}